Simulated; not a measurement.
{"formula": "Cs2BeBr4", "space_group": "Pnma", "property": "orbital make-up of the electronic states", "method": {"name": "r²SCAN+rVV10, with Löwdin's projections of the states", "program": "our DFT code", "known_error": "In our tests on 61 crystals, our DFT code and VASP agreed within 0.05 eV on a centre and 1 point on a share nine times in ten, but another choice of orbitals often changes a share by 10 to 60% of itself, and typically moves a centre by 0.1 eV, or by 0.3 for an early metal's d and 0.7 for a metal's p."}, "notes": ["Our DFT code projects the states on free atoms' orbitals, made orthogonal by Löwdin's method, and our own script averages over energy, so counts and shares are approximate.", "A shell's centre is the mean energy of the middle 80% of its filled states, over all its element's atoms, and its marks are the means around their 10% and 90% points. Its count includes its share of the bonds, so a formally empty shell has one too.", "Energies are from the valence-band top, and states are counted down to −17 eV. A shell may have gaps between its marks, so its centre is a mean and needn't be a level. Weight in a distant band can pull a mark far out, and the centre too.", "The shares of the highest filled and the lowest empty state are means over any states that are degenerate with them. Those within 0.3 eV can differ, since a flatter band nearby can outweigh that state.", "The empty d shell of Cs isn't projected on, so the other atoms' shares take in part of that weight.", "These states are calculated without spin–orbit coupling, which would split Br 4p and Cs 5p.", "The remaining notes are on the crystal's structure and ground state.", "The gap of a halide in r²SCAN+rVV10 is typically 25 to 35% too narrow, by our tests."], "caution": "Some of these results are doubtful; see the notes after them.", "structure": {"cell": {"a": 10.041, "b": 7.443, "c": 12.92}, "sites": [["Cs", "4c", 0.0285, 0.25, 0.1691], ["Cs", "4c", 0.3502, 0.25, 0.895], ["Be", "4c", 0.2529, 0.25, 0.5815], ["Br", "4c", 0.1939, 0.25, 0.4183], ["Br", "4c", 0.4706, 0.25, 0.6048], ["Br", "8d", 0.1695, 0.0095, 0.6535]], "relaxed_in": "r²SCAN+rVV10", "starting_structure": "a guess, made by putting other elements into another crystal's structure, and relaxing or resizing it with learned potentials"}, "values": {"filled_shells": {"Cs 5p": {"electrons_per_atom": 6.0, "centre_eV": -6.46, "lower_mark_eV": -6.6, "upper_mark_eV": -6.3}, "Br 4p": {"electrons_per_atom": 5.5, "centre_eV": -1.06, "lower_mark_eV": -2.7, "upper_mark_eV": -0.2}}, "shares_within_0.3_eV_of_the_valence_band_top_percent": {"Br 4p": 99, "the rest": 1}, "shares_within_0.3_eV_of_the_conduction_band_bottom_percent": {"Br 4p": 2, "the rest": 98}, "shares_of_the_highest_filled_state_percent": {"Br 4p": 100}, "shares_of_the_lowest_empty_state_percent": {"the rest": 100}}, "ground_state": {"method": "r²SCAN+rVV10", "program": "our DFT code", "energy_above_hull_meV_per_atom": 0, "magnetic_order": "none"}, "notes_on_the_results": {"notes": ["The highest energy at which Cs 5p holds most of the states is −6.25 eV, and the next band begins 2.60 eV above that.", "The rest of the states lies in shells that aren't named, such as most elements' outer s, or in no orbital, as between the atoms. At the conduction-band bottom it is so large that the named shells are a poor description. Most metals' empty p shells aren't projected on, so their neighbours' counts and shares take in part of that weight."]}, "run_times": {"this_property": ["Our DFT code, r²SCAN+rVV10 single point with density of states (28 atoms, 36 k-points, 240-point k-mesh for the density of states): 98 s on 16 vCPUs (Intel Xeon)."]}}